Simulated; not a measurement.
{"material": "F-43m ZnTe(100) on Fm-3m SrS(100)", "family": "junctions of semiconductors and insulators", "design": {"substrate": "SrS", "film": "ZnTe", "fit": 1}, "method": "One abrupt interface between two stoichiometric slabs in vacuum, at 0 K, with the film strained to the substrate. Indices are on the axes of each space group's standard setting. Each crystal was relaxed beforehand in r²SCAN+rVV10 in VASP. The learned potential PET-MAD ranked its faces and endings, and with D3 chose the arrangement, and but for magnetic metals and some other magnets set the film's thinning and inner displacements and each slab's far face, which DFT holds as they are. r²SCAN+rVV10 in our DFT code (PAW, 480 eV, dipole correction) relaxed up to 6 Å on each side of the interface, and the same atoms of each slab alone, for up to three pairs of endings. The values are those of the pair with the highest work of separation less the cost of its two cuts, which is the potential's less what the bare slabs gain in DFT. Band edges are those of the unstrained bulk crystals in HSE06, plus any spin–orbit shift from r²SCAN in VASP, lined up by the atoms' potentials in each slab's middle, and followed to the interface along any field there.", "check_against_measurements": {"summary": "The valence offsets were compared with published measurements on 103 pairs, whatever face was measured, and the conduction offsets on 40, many of them derived from measured gaps. They were 0.91 and 0.93 eV off (root mean square). Half of the valence offsets were within 0.38 eV, but 19 missed by over 1 eV, and the worst by 3.9 eV. Sorted afterwards, those with a face that is said to be made neutral by a partly filled plane, or with a warning of a field, did no better than predicting no change, and those with a gap of over 6 eV were about 1.2 eV off. The work and the dipole are unchecked. About a fifth of the library was added after this comparison: most of its magnets, ordered alloys and semimetals, every crystal of over 24 atoms, and those with Pr, Nd or a noble gas.", "properties": {"valence offset": {"bar": "missed, with a mean error in a change of 0.92 eV, against a bar of 0.35 and 1.76 for predicting no change", "least_change_taken_as_resolved": "0.95 eV"}, "conduction offset": {"bar": "missed, with a mean error in a change of 0.70 eV, against a bar of 0.35 and 1.42 for predicting no change", "least_change_taken_as_resolved": "0.95 eV"}}}, "known_limit": "Our DFT code often warns that a k-mesh, which is shifted off Γ, lacks the crystal's symmetry. For 107 bulk crystals with that warning, the HSE06 gaps were within 0.1 eV of VASP's. Its effect on the slabs is untested.", "warnings": ["Nothing tests how far the two crystals would react in time, or whether this interface could be grown. Other faces, endings or oxygen contents can give very different values."], "caution": "Some of these results are doubtful; see the notes after them.", "substrate": {"formula": "SrS", "space_group": "Fm-3m", "lattice_lengths_A": [6.025, 6.025, 6.025], "face": "(100)", "cells_in_the_ending": 1, "outer_planes_before_relaxing": "SrS, SrS at 3.0 Å", "on_the_relaxed_bare_face": "each element's outermost atom lies at a depth of 0.0 Å for S and 0.0 Å for Sr", "hse06_gap_eV": 3.42, "r2scan_rvv10_gap_without_spin_orbit_coupling_eV": 2.86, "spin_orbit_coupling_included": true, "bare_ionisation_energy_eV": 5.1, "bare_electron_affinity_eV": 1.69}, "film": {"formula": "ZnTe", "space_group": "F-43m", "lattice_lengths_A": [6.085, 6.085, 6.085], "face": "(100)", "cells_in_the_ending": 2, "outer_planes_before_relaxing": "Zn, Te₂ at 1.5 Å", "on_the_relaxed_bare_face": "each element's outermost atom lies at a depth of 0.0 Å for Zn and 0.1 Å for Te", "note": "The lattice lengths are the unstrained crystal's, and the bare levels the strained film's.", "hse06_gap_eV": 2.03, "r2scan_rvv10_gap_without_spin_orbit_coupling_eV": 1.83, "spin_orbit_coupling_included": true, "bare_ionisation_energy_eV": 5.16, "bare_electron_affinity_eV": 3.13}, "fit": "2 cells of ZnTe(100) on 2 of SrS(100), with [001] along [001], in 36.3 Å² and 48 atoms; the film is strained by −1.0% and −1.0% in the plane and +1.1% along its normal", "values": {"valence_offset_eV": 1.56, "conduction_offset_eV": 0.18, "work_of_separation_J_per_m2": 0.69, "shortest_distance_across_A": 2.37, "interface_dipole_eV": 1.62, "alignment": "staggered (type II), with the lower conduction edge in SrS and the higher valence edge in ZnTe"}, "standard_errors": {}, "definitions": {"valence_offset_eV": "The film's valence edge less the substrate's.", "conduction_offset_eV": "The film's conduction edge less the substrate's.", "work_of_separation_J_per_m2": "The energy to part the interface into two relaxed slabs, with the film still strained.", "shortest_distance_across_A": "The shortest distance between an atom of the substrate and one of the film.", "interface_dipole_eV": "How far joining raises the film's levels against the substrate's, from where a common vacuum level puts them."}, "search": ["the learned potential PET-MAD, with D3's dispersion, relaxed 32 placings of 2 pairs of endings, and has a work of separation of 0.69 J/m² for this one", "SrS ends, before relaxing and in one cell of its face, in SrS, SrS at 3.0 Å", "ZnTe(100) is made neutral by a partly filled outer plane, and ends, before relaxing and in 2 cells of its face, in Zn, Te₂ at 1.5 Å"], "other_endings": ["in the same DFT with ZnTe ending in Te, Zn₂ at 1.5 Å, which ranks 0.66 J/m² behind: valence offset −0.69 eV, conduction offset −2.07 eV, dipole +0.38 eV and work of separation 0.26 J/m², with a bare ionisation energy of 6.17 eV for ZnTe and Te–S nearest across (its joined cell's furthest atom, of Zn, moved 0.57 Å)"], "bonding": "shortest distance across 2.37 Å (Zn–S, the film's atom first); contacts within 1.17 times their covalent radii and 0.7 Å of both atoms' shortest: Zn–S 2.8 per nm² at 2.37 Å, Te–Sr 5.5 per nm² at 3.36 Å", "structure": {"cell_A": [[4.26, 4.26, 0.0], [-4.26, 4.26, 0.0], [0.0, 0.0, 48.0]], "symbols": "Sr S Sr S Sr S Sr S Sr S Sr S Sr S Sr S Sr S Sr S Sr S Sr S Zn Te Te Zn Zn Te Te Zn Zn Te Te Zn Zn Te Te Zn Zn Te Te Zn Zn Te Te Zn", "substrate_atoms": 24, "positions_from_the_learned_potential_A": [[-2.13, 6.39, 7.14], [0.0, 4.26, 7.09], [-4.26, 4.26, 10.08], [2.13, 2.13, 10.09], [2.13, 2.13, 13.1], [0.0, 0.0, 13.1], [0.0, 0.0, 16.11], [-2.13, 6.39, 16.11], [-2.11, 6.38, 19.12], [0.0, 0.01, 19.13], [0.0, 0.05, 22.14], [-2.06, 6.38, 22.0], [-2.13, 2.13, 7.14], [-4.26, 4.26, 7.09], [0.0, 4.26, 10.08], [-2.13, 2.13, 10.09], [-2.13, 2.13, 13.1], [0.0, 4.26, 13.1], [0.0, 4.26, 16.11], [2.13, 6.39, 16.11], [2.11, 6.38, 19.12], [0.0, 4.24, 19.13], [0.0, 4.2, 22.14], [2.09, 6.38, 22.22], [0.86, 2.11, 40.91], [-1.57, 2.11, 40.86], [-0.97, 6.37, 40.86], [-1.26, 4.24, 39.25], [3.0, 4.24, 39.25], [-3.39, 4.25, 37.7], [0.87, 4.23, 37.7], [0.87, 2.11, 36.16], [0.87, 6.37, 36.16], [-1.26, 2.11, 34.62], [-1.26, 6.37, 34.62], [-1.26, 4.24, 33.08], [3.0, 4.24, 33.08], [-3.39, 4.24, 31.54], [0.87, 4.24, 31.54], [0.87, 2.11, 30.0], [0.87, 6.37, 30.0], [-1.27, 2.11, 28.45], [-1.25, 6.37, 28.49], [-1.22, 4.28, 26.94], [3.04, 4.21, 26.94], [-3.38, 4.44, 25.38], [0.89, 4.05, 25.37], [1.35, 6.38, 24.47]], "relaxed_positions_A": [[-2.13, 6.39, 7.14], [0.0, 4.26, 7.09], [-4.26, 4.26, 10.08], [2.13, 2.13, 10.09], [2.13, 2.13, 13.1], [0.0, 0.0, 13.1], [0.0, 0.0, 16.11], [-2.13, 6.39, 16.11], [-2.11, 6.38, 19.12], [0.0, 0.01, 19.13], [0.0, 0.05, 22.14], [-2.06, 6.38, 22.0], [-2.13, 2.13, 7.14], [-4.26, 4.26, 7.09], [0.0, 4.26, 10.08], [-2.13, 2.13, 10.09], [-2.13, 2.13, 13.1], [0.0, 4.26, 13.1], [0.0, 4.26, 16.11], [2.13, 6.39, 16.11], [2.11, 6.38, 19.12], [0.0, 4.24, 19.13], [0.0, 4.2, 22.14], [2.09, 6.38, 22.22], [0.86, 2.11, 40.91], [-1.57, 2.11, 40.86], [-0.97, 6.37, 40.86], [-1.26, 4.24, 39.25], [3.0, 4.24, 39.25], [-3.39, 4.25, 37.7], [0.87, 4.23, 37.7], [0.87, 2.11, 36.16], [0.87, 6.37, 36.16], [-1.26, 2.11, 34.62], [-1.26, 6.37, 34.62], [-1.26, 4.24, 33.08], [3.0, 4.24, 33.08], [-3.39, 4.24, 31.54], [0.87, 4.24, 31.54], [0.87, 2.11, 30.0], [0.87, 6.37, 30.0], [-1.27, 2.11, 28.45], [-1.25, 6.37, 28.49], [-1.22, 4.28, 26.94], [3.04, 4.21, 26.94], [-3.38, 4.44, 25.38], [0.89, 4.05, 25.37], [1.35, 6.38, 24.47]], "largest_force_eV_per_A": 0.079}, "notes_on_the_results": {"warnings": ["ZnTe's bare levels, and so the dipole, are those of its partly filled plane, and may be far from a real surface's. So may the line-up, where the crystals hardly bond.", "Alone, the slab of ZnTe has rearranged, moving an atom of Zn by 1.4 Å. Its bare levels are that slab's, and the work is measured against it."]}, "run_times": ["structure search with the learned potential PET-MAD and D3 (48 atoms): 113 s on 16 vCPUs (Intel Xeon).", "r²SCAN+rVV10 potentials and edges of a bulk crystal in our DFT code, 2 runs (2 atoms): 4 s each on 16 vCPUs (AMD EPYC).", "HSE06 band edges of a bulk crystal in our DFT code, 2 runs (2 atoms): 4 to 26 s each on 16 vCPUs (AMD EPYC, Intel Xeon).", "r²SCAN+rVV10 relaxation of a slab in our DFT code, 5 runs (24 to 48 atoms): 19 to 137 s each on 16 vCPUs (AMD EPYC).", "r²SCAN+rVV10 single point of a slab in our DFT code, 5 runs (24 to 48 atoms): 28 to 152 s each on 16 vCPUs (Intel Xeon)."]}